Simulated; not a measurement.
{"formula": "Ti5AlTe2", "space_group": "I4/mcm", "property": "Bader charges", "method": {"name": "r²SCAN, with Bader's analysis of the density", "program": "our DFT code", "known_error": "In our tests on over 100 crystals, our DFT code's and VASP's mean charges of an element differed by 0.01 e in the median, and by about 0.3 e at most, in perchlorates, where our DFT code's match a calculation with all the electrons."}, "notes": ["Sites are numbered by element in the order of the structure's list, and are given only where an element's atoms differ by 0.05 e or more.", "A Bader charge is not an oxidation state: in a salt it's usually smaller, and in an alloy it also counts how the atoms share the space.", "Our own script averages the atoms' charges, and gives any maximum of the density on a bond between two like atoms of a non-metal or metalloid to those atoms.", "Electrons between the atoms, as in an electride, count as an atom's unless the density has a maximum there.", "The values leave out spin–orbit coupling."], "caution": "The crystal's structure or ground state is in some doubt; see the notes after the results.", "values": {"mean_charges_e": {"Ti": 0.89, "Al": -1.21, "Te": -1.62}, "charges_of_unlike_sites_e": {"Ti1": 0.77, "Ti2": 0.92}, "mean_basin_volumes_Å3": {"Ti": 13.0, "Al": 20.3, "Te": 28.2}}, "structure": {"cell": {"a": 10.401, "c": 5.234}, "sites": [["Ti", "4b", 0, 0.5, 0.25], ["Ti", "16k", 0.0743, 0.2178, 0], ["Al", "4a", 0, 0, 0.25], ["Te", "8h", 0.1638, 0.6638, 0]], "relaxed_in": "r²SCAN", "starting_structure": "a guess, made by putting other elements into another crystal's structure, and relaxing or resizing it with learned potentials"}, "ground_state": {"method": "r²SCAN", "program": "our DFT code", "energy_above_hull_meV_per_atom": 30, "magnetic_order": "ferromagnetic", "kind_of_order_is_decided_in_this_method": false}, "notes_on_the_results": {"notes": ["The remaining notes are on the crystal's structure and ground state.", "The magnetic order is undecided, since the lowest states are too close to rank with confidence. DFT often gives a metal weak moments that the real one lacks, so this one's may not be real."]}, "run_times": {"this_property": ["Our DFT code, r²SCAN single point with Bader charges (16 atoms, 320 k-points, spin-polarised): 33 s on 16 vCPUs (AMD EPYC)."]}}